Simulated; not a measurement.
{"property": "local vibrational modes of a defect", "host": "wurtzite AlN", "formula": "AlN", "defect": "Sc on a site of Al paired with an interstitial N", "symbol": "Sc_Al–N_i", "charge": "-1", "space_group_of_the_host": "P6_3mc", "series": ["Local modes of an interstitial N paired with another defect, in wurtzite AlN", "Local modes of Sc_Al–N_i in wurtzite AlN, by charge", "Local modes of Sc_Al–N_i(-1) across hosts"], "method": "Every value is calculated by DFT, and not measured, in the plane-wave PAW program VASP 6.6.1, and is in the meta-GGA r²SCAN unless it's under another method's name. The cell has 72 sites, on the lattice of r²SCAN in our DFT code, with one mean-value k-point, a cutoff of 500 eV and the PAW files Al, N_GW_new and Sc_sv_GW. Its charge has a uniform background, and its forces no correction for that. Each run began with a rough one in PBEsol, from neutral atoms, whose mismatch in charge can set off a BRMIX warning there. The form and spin that it starts from were the lowest at this charge in HSE06, in a search of many sites, shapes and spins in our DFT code, on an earlier build, in which this charge is stable for some Fermi levels. That leaves out states whose carrier spreads into the host's bands. Such a search misses a lower form in about 4% of cases. r²SCAN relaxed that start, and moved the light atom (N#1) by ±0.02 Å along three axes. The other force constants began as the perfect supercell's in r²SCAN, with guessed springs for new bonds. Those that a local mode needs were then calculated, by further moves along it, until at least 95% of it lay along calculated moves. That analysis is by our own code. To compare methods, the screened hybrid HSE06 and the GGAs PBEsol and RPBE were each set to relax the defect in that cell, and to move it there along the highest of those modes, up to three (only the highest of a degenerate set), allowing for a small change in their shape. All keep that one lattice. Each method's own would change its values. There is no dispersion term, spin–orbit coupling, temperature or zero-point expansion of the lattice.", "lab_check": "For modes of heavier atoms, r²SCAN passed a check against 45 measured lines in semiconductors, with none in an oxide. It found no mode for one. Its harmonic values of the rest were 2.0% off on average and 9% at worst, and its changes between defects in one host were 8% off, with the right sign in 269 of the 270 that were over 3%. HSE06 was about 2% off, and PBEsol and RPBE 3 to 4% too low. Over both H and heavier atoms, 45 isotope shifts were 4.6% off. Most of the measured lines were read in abstracts, reviews and tables, and no mode in a gap of the host's bands was among them.", "known_error": "In 95 defects in oxides, nitrides and other crystals with wide gaps, a cell of about twice this size changed local modes by 0.5% on average and 2.6% at most, but for one that relaxed otherwise. A 2×2×2 k-mesh changed those of about 120 defects by 0.2% on average and 3% at most. Harder PAW files at 950 eV changed 115 defects' modes by 0.5% on average and 7% at most. Moving every atom changed three defects' by at most 0.2%. A mode near a band's edge can count as local in one cell and not in another, and one can be missed if it's weakly localised, above all in a gap, or if it lies mostly on a displaced neighbour. Under 1,000 cm⁻¹ HSE06's values, which come from its forces, are now and then rough. ", "definitions": "A local mode here lies outside the perfect crystal's phonon bands (over 1% above their top, or in a gap and 2.5% clear of them), and has at least 30% of its kinetic energy on the light atoms and their neighbours. The defect's other atoms may have modes of their own, which are given apart, and only where they were calculated and lie over 2% above the bands. The point group is that of the atoms within about 3 Å of the defect, to 0.05 Å. Modes that it makes degenerate are given as one, at their mean, since the cell's shape and its k-points can split them, and can lower the point group too. Wavenumbers are harmonic unless they're called anharmonic, and are for each element's commonest isotope. Whether a mode shows in infrared absorption or Raman scattering isn't calculated. A light atom's force constants and own wavenumbers are with every other atom held, along its three principal axes, and aren't lines of a spectrum. Its quartiles are those of the wavenumbers among which its kinetic energy along that axis is shared once all atoms move. Inside the host's bands these are rough, since they rest mostly on the perfect crystal's force constants, and are no sharp lines. A small v is a vacancy.", "structure_in_r²SCAN": {"shape": "One Sc lies on a 4-fold site of Al, with 5 N at 2.04 to 2.09 Å. One N lies 0.79 Å from a 4-fold site of N, with 1 N at 1.48 Å, 2 Al at 1.76 to 1.87 Å and 1 Sc at 2.05 Å. Those two atoms are 2.05 Å apart. Of the host's other atoms, these have drawn apart: Al–N from 1.89 to 2.90 Å.", "point_group": "Cs", "atoms_Å": {"N#1": "0.000 0.000 0.000", "N#2": "-0.747 1.281 -0.004", "Al#3": "-0.526 -1.516 0.733", "Al#4": "1.014 1.438 0.642", "Sc#5": "-0.568 0.524 -1.894", "Al#6": "-2.320 1.576 0.737"}, "largest_force_left_eV/Å": 0.009}, "electrons_in_r²SCAN": {"net_spin_μB": 0, "least_gap_within_one_spin_at_the_k_point_eV": 3.99, "energies_of_other_net_spins_above_it_unrelaxed_eV": {"2 μB": 4.17}}, "top_of_the_host's_phonon_bands_in_r²SCAN": "898 cm⁻¹, from the force constants of a perfect cell of 160 sites. Those lack the long-range field of the longest longitudinal optical waves, which may lie higher, or in a gap. Without that field a gap among the optical bands can also close, and a mode in it then isn't listed.", "local_modes": [{"r²SCAN_wavenumber_cm⁻¹": 1136, "degeneracy": 1, "lies": "26% above the host's phonon bands", "shares_of_its_kinetic_energy": {"N#1": 0.45, "N#2": 0.45, "Al#6": 0.04, "Al#3": 0.04}, "moves_for_a_longest_of_1": {"N#1": "0.11 -0.97 0.20", "N#2": "-0.79 0.58 0.20", "Al#3": "0.09 0.16 -0.09", "Al#4": "0.10 0.06 0.03", "Al#6": "0.18 0.00 -0.10"}, "changes_of_bonds_with_those_moves": {"N#1–N#2": 1.79, "N#1–Al#3": -1.09, "N#1–Al#4": 0.73, "N#1–Sc#5": 0.5}, "direction_of_N#1's_move": "78° from the c axis", "isotopes_in_r²SCAN": [{"change": "¹⁵N in place of ¹⁴N at N#1", "wavenumber_cm⁻¹": 1119, "shift_cm⁻¹": -16.5}, {"change": "¹⁵N in place of ¹⁴N at N#2", "wavenumber_cm⁻¹": 1119, "shift_cm⁻¹": -16.5}], "by_method_cm⁻¹": {"r²SCAN": 1136, "HSE06": 1170, "PBEsol": 1116, "RPBE": 1106}, "methods'_range_as_%_of_their_mean": 5.7}, {"r²SCAN_wavenumber_cm⁻¹": 910, "degeneracy": 1, "lies": "1% above the host's phonon bands, but so near them that the longest longitudinal optical waves, which the cell lacks, may reach it", "motion": "It mainly stretches Al#3–N#1.", "shares_of_its_kinetic_energy": {"N#2": 0.29, "N#1": 0.29, "Al#6": 0.09, "Al#3": 0.09}, "moves_for_a_longest_of_1": {"N#1": "0.26 0.87 -0.42", "N#2": "-0.86 0.23 0.45", "Al#3": "-0.16 -0.32 0.17", "Al#4": "0.04 -0.11 -0.01", "Sc#5": "0.02 -0.05 0.00", "Al#6": "0.36 -0.02 -0.18"}, "changes_of_bonds_with_those_moves": {"N#1–Al#3": 1.39, "N#1–Al#4": -0.73, "N#1–Sc#5": -0.55}, "direction_of_N#1's_move": "65° from the c axis", "isotopes_in_r²SCAN": [{"change": "¹⁵N in place of ¹⁴N at N#1", "no_value": "It then mixes with other modes, or no longer counts as local."}, {"change": "¹⁵N in place of ¹⁴N at N#2", "no_value": "It then mixes with other modes, or no longer counts as local."}], "by_method_cm⁻¹": {"r²SCAN": 910, "HSE06": 907, "PBEsol": 885, "RPBE": 892}, "methods'_range_as_%_of_their_mean": 2.8}], "light_atoms_in_r²SCAN": [{"atom": "N#1", "neighbours_Å": {"N#2": 1.483, "Al#3": 1.764, "Al#4": 1.873, "Sc#5": 2.045}, "principal_axes": [{"axis": "0.00 -0.96 0.28", "force_constant_eV/Å²": 44.3, "own_wavenumber_cm⁻¹": 927, "quartiles_cm⁻¹": [810, 910, 1140]}, {"axis": "0.81 0.16 0.56", "force_constant_eV/Å²": 16.4, "own_wavenumber_cm⁻¹": 564, "quartiles_cm⁻¹": [430, 530, 670]}, {"axis": "-0.58 0.23 0.78", "force_constant_eV/Å²": 13.3, "own_wavenumber_cm⁻¹": 508, "quartiles_cm⁻¹": [270, 470, 630]}]}], "bonds_by_method_Å": {"N#1–N#2": {"r²SCAN": 1.483, "HSE06": 1.466, "PBEsol": 1.476, "RPBE": 1.491}}, "host_crystal": {"primitive_cell_Å": ["3.1071 0.0000 0.0000", "-1.5536 2.6908 0.0000", "0.0000 0.0000 4.9789"], "supercell_matrices": {"72 sites": [[-3, -1, -1], [3, 1, -1], [0, -3, 1]]}}, "run_times": ["r²SCAN relaxation, force constants and local modes, in VASP, in the small cell (73 atoms): 1,757 s on 16 vCPUs (Intel Xeon).", "HSE06 relaxation and displacements, in VASP, in the small cell (73 atoms): 1,354 s on 16 vCPUs (AMD EPYC).", "PBEsol relaxation and displacements, in VASP, in the small cell (73 atoms): 165 s on 16 vCPUs (Intel Xeon).", "RPBE relaxation and displacements, in VASP, in the small cell (73 atoms): 172 s on 16 vCPUs (Intel Xeon).", "r²SCAN single point at another spin, in VASP, in the small cell (73 atoms): 133 s on 16 vCPUs (Intel Xeon)."]}